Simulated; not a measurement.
{"formula": "Ta5Mn6Al", "space_group": "Immm", "property": "magnetic ground state among collinear orders", "method": {"name": "r²SCAN", "program": "dft", "known_error": "On metals of V to Ni other than oxides and halides in our tests, it told rightly whether a magnet has a net moment or is an antiferromagnet in 82 of 96, made strong magnets' net moments 14% too large on average, and gave moments to 13 of 22 that have no magnetic order. Its competing phases and elements may have used any of our builds. Put on one zero, their energies agreed within 0.13 meV per atom in nine of ten, but about one magnetic run in fifty ended in another state."}, "notes": ["The moments are spins alone, and a site's is that within a sphere whose radius is about 0.4 of its atom's shortest bond.", "A label such as Ta1 counts that element's sites, in the structure's order.", "The values with spin–orbit coupling rest on a further run, with no atom moved and the spins started along c. All the others leave it out.", "Moments that are too large can reverse the polarisation's sign, as they do in iron.", "In our tests r²SCAN made most magnetic metals' net moments too large, a few by over half. A weak moment can be several times too large, and even a large one may not be real."], "caution": "Some of these results are doubtful; see the notes after them.", "values": {"magnetic_order": "ferromagnetic", "kind_of_order_is_decided_in_this_method": true, "net_moment_μB_per_formula_unit": 1.75, "magnetisation_T": 0.12, "site_moments_μB": {"Ta1": -0.18, "Ta2": -0.15, "Ta3": -0.15, "Mn1": 0.76, "Mn2": 0.38, "Al": -0.03}, "spin_polarisation_at_fermi_level_percent": -79, "with_spin_orbit": {"sizes_of_spin_moments_μB": {"Ta": 0.15, "Mn": {"from": 0.37, "to": 0.75}}, "net_spin_moment_μB_per_formula_unit": 1.73}, "without_it_on_the_same_k_points": {"sizes_of_spin_moments_μB": {"Ta": 0.16, "Mn": {"from": 0.39, "to": 0.77}}, "net_spin_moment_μB_per_formula_unit": 1.79}, "list_of_orders": [{"order": "parallel spins", "energy_meV_per_magnetic_atom": 0}, {"order": "spins opposed in none of the Mn1–Mn1 pairs at 2.95 Å, none at 3.10 Å, none at 4.27 Å and all at 6.77 Å (0.8 μB on only 1/3 of the Mn)", "energy_meV_per_magnetic_atom": 33}, {"order": "spins opposed in none of the Mn1–Mn1 pairs at 2.95 Å, none at 3.10 Å, all at 4.27 Å and half at 6.77 Å (0.6 μB on only 1/3 of the Mn)", "energy_meV_per_magnetic_atom": 60}, {"order": "spins opposed in all of the Mn1–Mn1 pairs at 2.95 Å, none at 3.10 Å, all at 4.27 Å and half at 6.77 Å (0.6 μB on only 1/3 of the Mn)", "energy_meV_per_magnetic_atom": 64}]}, "structure": {"cell": {"a": 4.274, "b": 6.053, "c": 12.856}, "sites": [["Ta", "2a", 0, 0, 0], ["Ta", "4i", 0, 0, 0.3399], ["Ta", "4j", 0.5, 0, 0.1693], ["Mn", "4h", 0, 0.2564, 0.5], ["Mn", "8l", 0, 0.248, 0.1675], ["Al", "2d", 0.5, 0, 0.5]], "relaxed_in": "r²SCAN", "starting_structure": "a guess, made by putting other elements into another crystal's structure, and relaxing or resizing it with learned potentials"}, "ground_state": {"method": "r²SCAN", "program": "dft", "energy_above_hull_meV_per_atom": 55}, "notes_on_the_results": {"notes": ["By their coarse meshes of k-points, the list's energies can be several meV off.", "The polarisation is averaged over about 0.1 eV, and is negative since it favours the minority spin.", "This is the lowest state found from 23 collinear starts. The list's distances and energies, per magnetic atom, are from rougher runs with fewer k-points, on the structure relaxed from parallel spins. With the two compared states relaxed and with the full k-points, the best other state lies 31 meV per magnetic atom higher. The list leaves out further states, from +68 up. The atoms that count as magnetic here are 1/3 of the Mn."]}}